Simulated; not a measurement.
{"series": "Competing phases: Ruddlesden–Popper Srₙ₊₁SnₙO₃ₙ₊₁, stress-free", "what_changes": "n", "about": "These values are gathered from the members' own records, and the series may have further members that aren't given here. A pair of members is compared in the methods that have both. The methods disagree on it if two put it in opposite orders, each by more than any stated margin, and it's otherwise too close to tell if one is within that margin. Signs are counted likewise. A percentage is null where the mean size is within the margin. Agreement between methods doesn't show that they're right.", "quantities": [{"quantity": "its energy over the compounds into which it could split, in meV per formula unit", "methods_and_checks": ["DFT in VASP at 0 K, in small ordered cells, from structures that the learned potential PET-MAD proposed. Each functional has its own relaxations, but for HSE06, which is on the r²SCAN+rVV10 structures. For such cells it has no check against measurements."], "members": [{"member": "1", "r²SCAN+rVV10": -103.6, "PBEsol": -136.1, "LDA": -92.9, "HSE06": -157.4}, {"member": "2", "r²SCAN+rVV10": -106.9, "PBEsol": -143.5, "LDA": -95.5, "HSE06": -165.6}, {"member": "3", "note": "It has no value, as its own record explains."}, {"member": "4", "r²SCAN+rVV10": -105.9, "PBEsol": -142.9, "LDA": -94.9, "HSE06": -163.1}], "agreement": {"margin": 1.5, "all methods": {"on_each_member's_sign": {"agree": 3, "disagree": 0}, "on_each_pair's_order": {"agree": 2, "disagree": 0, "too_close_to_tell": 1}}, "PBEsol against r²SCAN+rVV10": {"on_each_member's_sign": {"agree": 3, "disagree": 0}, "on_each_pair's_order": {"agree": 2, "disagree": 0, "too_close_to_tell": 1}, "mean_difference": -35.4, "mean_absolute_difference_as_percent_of_the_mean_size": 33.5, "mean_absolute_difference_in_changes_between_members_as_percent_of_their_mean_size": 136.4}, "LDA against r²SCAN+rVV10": {"on_each_member's_sign": {"agree": 3, "disagree": 0}, "on_each_pair's_order": {"agree": 2, "disagree": 0, "too_close_to_tell": 1}, "mean_difference": 11.0, "mean_absolute_difference_as_percent_of_the_mean_size": 10.5, "mean_absolute_difference_in_changes_between_members_as_percent_of_their_mean_size": 21.2}, "HSE06 against r²SCAN+rVV10": {"on_each_member's_sign": {"agree": 3, "disagree": 0}, "on_each_pair's_order": {"agree": 2, "disagree": 0, "too_close_to_tell": 1}, "mean_difference": -56.6, "mean_absolute_difference_as_percent_of_the_mean_size": 53.6, "mean_absolute_difference_in_changes_between_members_as_percent_of_their_mean_size": 148.5}}}]}